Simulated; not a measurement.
{"subject": "Diffusion of Sb in place of Si, with one Si vacancy, along the (101) twin boundary of TiSi2 (C54)", "series": ["Vacancies, alone or with a guest, diffusing along the (101) twin boundary of TiSi2 (C54), in which the moving element changes", "Diffusion of Sb in place of Si, with one Si vacancy, along grain boundaries of TiSi2 (C54), in which the boundary changes"], "method": "Plane-wave PAW r²SCAN, at a cutoff of 360 eV, with no spin–orbit coupling, zero-point energy, tunnelling or entropy. The periodic cell has 168 sites and one defect, 9.6 Å from its images. Its size is fixed, as are the atoms at its second boundary, 14.5 Å away. The perfect crystal's cell has 96 sites, and meshes that are about as dense. A learned potential proposed the defect's forms and the hops between them, some of several atoms at once, within about 4.5 Å of the boundary. An optimiser of ours then relaxed on r²SCAN's forces the forms that might be lowest, and the forms and saddles of the lowest routes, aiming at 0.03 eV/Å, on 6 k-points and with a Gaussian smearing of 0.25 eV. Those runs had no spin. It passed by those of the host's hops that the potential, corrected by the case's DFT results, put about 0.3 eV or more under their route's top. Hops in which atoms pass from site to site in a ring round the cell, or that take an antisite about half its width from the rest of the defect, were left out. Each relaxed hop was traced from end to end, in steps that move no atom by more than about 1 Å, so a short one may have no points but its ends and its top. No frequencies were calculated. Each energy is a single point on 24 k-points, with a search for lower electronic states, extrapolated from a smearing of 0.15 eV. There the program solves a few k-points and interpolates to the rest, and the search's trials take a coarser mesh. The other methods are such single points on r²SCAN's deciding structures, on 24 k-points, scaled to their own volume of TiSi2: PBEsol (330 eV, lengths × 0.996) and RPBE (330 eV, lengths × 1.0114). Lengths, charges and moments are r²SCAN's. A route is a chain of hops that carries Sb on without end, at least partly along the named direction, and its migration barrier is its highest point over that defect's lowest form. A guest and its vacancy or extra atom travel together, within about half the cell's width, so routes on which they part are left out. Of the host's atoms only Si was sent from site to site, so forms and routes with antisites weren't sought, though any that turned up count. They could raise or lower the barrier. Each migration barrier counts from the lowest state in its own cell, so where the boundary binds the mover it can have a higher one than the crystal and still carry more.", "known_errors": "In random cases without a gap, a second search, twice as hard and on another potential, changed the easiest direction's value by 0.03 eV on average (2% of the mean value), and by over 0.1 eV in 4 of 32, and the other direction's by 0.02 eV on average (1% of the mean value), and by over 0.1 eV in 3 of 32. In tests, mostly of metals' grain boundaries, a new search in a cell of about twice the area changed the easiest direction's value by 0.15 eV on average (8% of the mean value), and by over 0.1 eV in 7 of 12, and the other direction's by 0.13 eV on average (6% of the mean value), and by over 0.1 eV in 3 of 11. One ordered boundary or interface at 0 K isn't a real one, which is more disordered and has many routes. ", "lab_check": "Too few measurements could be compared to pass or fail our migration barriers in conducting compounds. The mean error of r²SCAN was 1.56 eV for 3 loosely measured activation energies of guests in films of TiN (205% of their size, with all of ours too high). Such measurements disagree widely, and a film may have open gaps between its grains.", "clean_boundary": {"method": "r²SCAN", "crystal": "C54", "disorientation_deg": 58.59, "energy_J_m2": 0.306, "excess_volume_A": -0.12, "work_of_separation_J_m2": 3.55, "roomiest_hole_radius_A": 1.76, "roomiest_hole_radius_in_the_bulk_A": 1.74, "repeat_in_coincidence_cells": 1, "found_by": "A search of 928 trials on interatomic potentials, ranked by the learned PET-MAD, varied the grains' slide, the boundary's number of atoms and its repeat, at the crystal's composition. r²SCAN relaxed the lowest candidates, and this is the lowest of those that ended soundly, or the simplest that ties with it."}, "in_the_perfect_crystal": [{"defect": "Sb in place of Si, with one Si vacancy", "searched": {"PET-MAD": {"starts": 48, "forms": 22, "paths": 80}, "r²SCAN": {"forms": 7, "paths": 5, "further_tops_looked_at": 2}}, "forms": [{"form": "A", "Sb": {"neighbours_A": {"Ti": [2.61, 2.7, 2.7, 2.85, 2.88], "Si": [2.74, 2.77, 2.8, 2.99, 3.08, 3.08, 3.27, 3.38]}, "next_atom_beyond_those_A": 4.06, "Voronoi_volume_A3": 17.2, "from_the_nearest_Si_site_A": 0.21, "Bader_charge_e": -0.59}, "emptiest_Si_site_before_it_was_emptied": {"neighbours_A": {"Si": [2.52, 2.52, 2.67, 2.79, 2.79, 3.19, 3.19, 3.19, 3.19], "Ti": [2.55, 2.55, 2.74, 2.74, 2.78]}, "next_atom_beyond_those_A": 4.18, "Voronoi_volume_A3": 13.9}, "nearest_atom_to_that_site_now_A": 2.31, "Sb_to_that_A": 2.31, "over_the_lowest_form_eV": {"r²SCAN": 0.0}}, {"form": "B", "Sb": {"neighbours_A": {"Ti": [2.6, 2.65, 2.75, 2.77, 2.91], "Si": [2.63, 2.75, 2.87, 2.96, 3.1, 3.23, 3.25, 3.3]}, "next_atom_beyond_those_A": 4.07, "Voronoi_volume_A3": 16.7, "from_the_nearest_Si_site_A": 0.18, "Bader_charge_e": -0.67}, "emptiest_Si_site_before_it_was_emptied": {"neighbours_A": {"Si": [2.52, 2.52, 2.67, 2.79, 2.79, 3.19, 3.19, 3.19, 3.19], "Ti": [2.55, 2.55, 2.74, 2.74, 2.78]}, "next_atom_beyond_those_A": 4.18, "Voronoi_volume_A3": 13.9}, "nearest_atom_to_that_site_now_A": 2.54, "Sb_to_that_A": 2.61, "over_the_lowest_form_eV": {"r²SCAN": 0.13}}, {"form": "C", "Sb": {"neighbours_A": {"Ti": [2.63, 2.63, 2.76, 2.77, 2.84], "Si": [2.68, 2.68, 2.82, 2.9, 2.91, 3.19, 3.21, 3.22, 3.23]}, "next_atom_beyond_those_A": 4.17, "Voronoi_volume_A3": 15.4, "from_the_nearest_Si_site_A": 0.03, "Bader_charge_e": -0.58}, "emptiest_Si_site_before_it_was_emptied": {"neighbours_A": {"Si": [2.52, 2.52, 2.67, 2.79, 2.79, 3.19, 3.19, 3.19, 3.19], "Ti": [2.55, 2.55, 2.74, 2.74, 2.78]}, "next_atom_beyond_those_A": 4.18, "Voronoi_volume_A3": 13.9}, "nearest_atom_to_that_site_now_A": 2.52, "Sb_to_that_A": 4.73, "over_the_lowest_form_eV": {"r²SCAN": 0.44}}, {"form": "D", "Sb": {"neighbours_A": {"Ti": [2.62, 2.62, 2.77, 2.77, 2.82], "Si": [2.69, 2.69, 2.79, 2.89, 2.89, 3.21, 3.21, 3.22, 3.22]}, "next_atom_beyond_those_A": 4.19, "Voronoi_volume_A3": 15.3, "from_the_nearest_Si_site_A": 0.01, "Bader_charge_e": -0.6}, "emptiest_Si_site_before_it_was_emptied": {"neighbours_A": {"Si": [2.52, 2.52, 2.67, 2.79, 2.79, 3.19, 3.19, 3.19, 3.19], "Ti": [2.55, 2.55, 2.74, 2.74, 2.78]}, "next_atom_beyond_those_A": 4.18, "Voronoi_volume_A3": 13.9}, "nearest_atom_to_that_site_now_A": 2.52, "Sb_to_that_A": 5.47, "over_the_lowest_form_eV": {"r²SCAN": 0.49}}], "main_hops": [{"hop": 1, "between_forms": ["B", "B"], "atoms_that_move_A": [["Sb", 2.43]], "Sb_at_the_top": {"neighbours_A": {"Si": [2.53, 2.53], "Ti": [2.61, 2.61, 2.61, 2.97, 2.97]}, "next_atom_beyond_those_A": 3.61, "Voronoi_volume_A3": 18.7, "Bader_charge_e": -0.83}, "top_over_its_two_ends_eV": {"r²SCAN": [0.59, 0.59]}, "top_over_the_lowest_form_eV": {"r²SCAN": 0.73}}, {"hop": 2, "between_forms": ["D", "C"], "atoms_that_move_A": [["Si", 2.65]], "Si_at_the_top": {"neighbours_A": {"Si": [2.31, 2.34], "Ti": [2.49, 2.5, 2.53, 2.82, 2.98]}, "next_atom_beyond_those_A": 3.54, "Voronoi_volume_A3": 16.7, "Bader_charge_e": -0.71}, "top_over_its_two_ends_eV": {"r²SCAN": [0.41, 0.45]}, "top_over_the_lowest_form_eV": {"r²SCAN": 0.89}}], "lowest_route_in_any_direction": {"hops_in_a_repeat": 10, "repeat_A": 4.75, "highest_hop": 2, "migration_barrier_eV": {"r²SCAN": 0.89, "PBEsol": 1.01, "RPBE": 0.9}}}], "at_the_boundary": [{"defect": "Sb in place of Si, with one Si vacancy", "searched": {"PET-MAD": {"starts": 156, "forms": 134, "paths": 348}, "r²SCAN": {"forms": 30, "paths": 19, "further_tops_looked_at": 11}}, "forms": [{"form": "A", "Sb": {"height_A": 1.86, "neighbours_A": {"Ti": [2.58, 2.63, 2.72, 2.76, 2.91], "Si": [2.62, 2.78, 2.87, 2.96, 3.2, 3.23, 3.27, 3.29]}, "next_atom_beyond_those_A": 3.87, "Voronoi_volume_A3": 16.7, "from_the_nearest_Si_site_A": 0.22, "Bader_charge_e": -0.71}, "emptiest_Si_site_before_it_was_emptied": {"height_A": 0.0, "neighbours_A": {"Ti": [2.55, 2.55, 2.62, 2.62, 2.71], "Si": [2.57, 2.57, 2.64, 2.64, 2.87, 3.04]}, "next_atom_beyond_those_A": 3.32, "Voronoi_volume_A3": 13.6}, "nearest_atom_to_that_site_now_A": 2.43, "Sb_to_that_A": 2.43, "over_the_lowest_form_eV": {"r²SCAN": 0.0}}, {"form": "B", "Sb": {"height_A": 4.09, "neighbours_A": {"Ti": [2.65, 2.7, 2.74, 2.89, 2.89], "Si": [2.74, 2.8, 2.82, 3.0, 3.02, 3.04, 3.3, 3.41]}, "next_atom_beyond_those_A": 4.01, "Voronoi_volume_A3": 17.6, "from_the_nearest_Si_site_A": 0.26, "Bader_charge_e": -0.56}, "emptiest_Si_site_before_it_was_emptied": {"height_A": 4.1, "neighbours_A": {"Si": [2.51, 2.51, 2.66, 2.79, 2.8, 3.17, 3.18, 3.2, 3.22], "Ti": [2.55, 2.57, 2.72, 2.76, 2.79]}, "next_atom_beyond_those_A": 4.16, "Voronoi_volume_A3": 14.0}, "nearest_atom_to_that_site_now_A": 2.26, "Sb_to_that_A": 2.26, "over_the_lowest_form_eV": {"r²SCAN": 0.96}}, {"form": "C", "Sb": {"height_A": 4.05, "neighbours_A": {"Ti": [2.62, 2.74, 2.74, 2.86, 2.9], "Si": [2.72, 2.79, 2.81, 3.03, 3.08, 3.08, 3.23, 3.37]}, "next_atom_beyond_those_A": 4.03, "Voronoi_volume_A3": 17.6, "from_the_nearest_Si_site_A": 0.24, "Bader_charge_e": -0.57}, "emptiest_Si_site_before_it_was_emptied": {"height_A": 4.1, "neighbours_A": {"Si": [2.51, 2.51, 2.66, 2.79, 2.8, 3.17, 3.18, 3.2, 3.22], "Ti": [2.55, 2.57, 2.72, 2.76, 2.79]}, "next_atom_beyond_those_A": 4.16, "Voronoi_volume_A3": 14.0}, "nearest_atom_to_that_site_now_A": 2.27, "Sb_to_that_A": 2.27, "over_the_lowest_form_eV": {"r²SCAN": 0.97}}, {"form": "D", "Sb": {"height_A": 2.31, "neighbours_A": {"Ti": [2.61, 2.67, 2.74, 2.87, 2.89], "Si": [2.73, 2.77, 2.81, 2.94, 3.01, 3.04, 3.26]}, "next_atom_beyond_those_A": 3.57, "Voronoi_volume_A3": 17.3, "from_the_nearest_Si_site_A": 0.3, "Bader_charge_e": -0.52}, "emptiest_Si_site_before_it_was_emptied": {"height_A": 4.13, "neighbours_A": {"Si": [2.5, 2.53, 2.66, 2.78, 2.79, 3.18, 3.18, 3.19, 3.22], "Ti": [2.55, 2.55, 2.71, 2.78, 2.79]}, "next_atom_beyond_those_A": 4.16, "Voronoi_volume_A3": 13.9}, "nearest_atom_to_that_site_now_A": 2.23, "Sb_to_that_A": 2.23, "over_the_lowest_form_eV": {"r²SCAN": 1.22}}, {"form": "E", "Sb": {"height_A": 2.07, "neighbours_A": {"Ti": [2.59, 2.69, 2.7, 2.83, 2.9], "Si": [2.72, 2.75, 2.79, 2.98, 3.04, 3.04, 3.2, 3.37]}, "next_atom_beyond_those_A": 4.06, "Voronoi_volume_A3": 16.9, "from_the_nearest_Si_site_A": 0.22, "Bader_charge_e": -0.56}, "emptiest_Si_site_before_it_was_emptied": {"height_A": 2.07, "neighbours_A": {"Si": [2.51, 2.51, 2.64, 2.73, 2.78, 3.11, 3.18, 3.18, 3.2], "Ti": [2.53, 2.53, 2.71, 2.72, 2.8]}, "next_atom_beyond_those_A": 4.14, "Voronoi_volume_A3": 13.7}, "nearest_atom_to_that_site_now_A": 2.3, "Sb_to_that_A": 2.3, "over_the_lowest_form_eV": {"r²SCAN": 1.22}}, {"form": "F", "Sb": {"height_A": 2.09, "neighbours_A": {"Ti": [2.58, 2.68, 2.68, 2.84, 2.89], "Si": [2.73, 2.79, 2.79, 2.93, 3.0, 3.06, 3.24, 3.34]}, "next_atom_beyond_those_A": 4.07, "Voronoi_volume_A3": 16.9, "from_the_nearest_Si_site_A": 0.21, "Bader_charge_e": -0.55}, "emptiest_Si_site_before_it_was_emptied": {"height_A": 2.07, "neighbours_A": {"Si": [2.51, 2.51, 2.64, 2.73, 2.78, 3.11, 3.18, 3.18, 3.2], "Ti": [2.53, 2.53, 2.71, 2.72, 2.8]}, "next_atom_beyond_those_A": 4.14, "Voronoi_volume_A3": 13.7}, "nearest_atom_to_that_site_now_A": 2.31, "Sb_to_that_A": 2.31, "over_the_lowest_form_eV": {"r²SCAN": 1.24}}, {"form": "G", "Sb": {"height_A": 4.07, "neighbours_A": {"Ti": [2.66, 2.67, 2.76, 2.79, 2.87], "Si": [2.74, 2.75, 2.78, 2.9, 2.92, 3.16, 3.18, 3.21, 3.24]}, "next_atom_beyond_those_A": 4.14, "Voronoi_volume_A3": 15.7, "from_the_nearest_Si_site_A": 0.04, "Bader_charge_e": -0.6}, "emptiest_Si_site_before_it_was_emptied": {"height_A": 4.1, "neighbours_A": {"Si": [2.51, 2.51, 2.66, 2.79, 2.8, 3.17, 3.18, 3.2, 3.22], "Ti": [2.55, 2.57, 2.72, 2.76, 2.79]}, "next_atom_beyond_those_A": 4.16, "Voronoi_volume_A3": 14.0}, "nearest_atom_to_that_site_now_A": 2.24, "Sb_to_that_A": 4.87, "over_the_lowest_form_eV": {"r²SCAN": 1.38}}, {"form": "H", "Sb": {"height_A": 2.14, "neighbours_A": {"Ti": [2.62, 2.64, 2.76, 2.78, 2.82], "Si": [2.65, 2.73, 2.83, 2.83, 2.84, 3.22, 3.26, 3.39]}, "next_atom_beyond_those_A": 4.14, "Voronoi_volume_A3": 15.6, "from_the_nearest_Si_site_A": 0.12, "Bader_charge_e": -0.64}, "emptiest_Si_site_before_it_was_emptied": {"height_A": 4.1, "neighbours_A": {"Si": [2.51, 2.51, 2.66, 2.79, 2.8, 3.17, 3.18, 3.2, 3.22], "Ti": [2.55, 2.57, 2.72, 2.76, 2.79]}, "next_atom_beyond_those_A": 4.16, "Voronoi_volume_A3": 14.0}, "nearest_atom_to_that_site_now_A": 2.45, "Sb_to_that_A": 3.06, "over_the_lowest_form_eV": {"r²SCAN": 1.76}}], "main_hops": [{"hop": 1, "between_forms": ["B", "C"], "atoms_that_move_A": [["Sb", 2.02]], "Sb_at_the_top": {"height_A": 4.06, "neighbours_A": {"Ti": [2.56, 2.59], "Si": [2.75, 2.8, 2.8, 2.81]}, "next_atom_beyond_those_A": 3.31, "Voronoi_volume_A3": 19.2, "Bader_charge_e": -0.41}, "top_over_its_two_ends_eV": {"r²SCAN": [0.54, 0.53]}, "top_over_the_lowest_form_eV": {"r²SCAN": 1.5}}, {"hop": 2, "between_forms": ["B", "G"], "atoms_that_move_A": [["Si", 2.19]], "Si_at_the_top": {"height_A": 4.14, "neighbours_A": {"Ti": [2.45, 2.5], "Si": [2.54, 2.6, 2.74, 2.74]}, "next_atom_beyond_those_A": 3.23, "Voronoi_volume_A3": 17.7, "Bader_charge_e": -0.45}, "top_over_its_two_ends_eV": {"r²SCAN": [0.81, 0.38]}, "top_over_the_lowest_form_eV": {"r²SCAN": 1.77}}, {"hop": 3, "between_forms": ["E", "F"], "atoms_that_move_A": [["Sb", 2.09]], "Sb_at_the_top": {"height_A": 2.12, "neighbours_A": {"Ti": [2.52, 2.53], "Si": [2.73, 2.74, 2.77, 2.79]}, "next_atom_beyond_those_A": 3.24, "Voronoi_volume_A3": 18.6, "Bader_charge_e": -0.38}, "top_over_its_two_ends_eV": {"r²SCAN": [0.66, 0.64]}, "top_over_the_lowest_form_eV": {"r²SCAN": 1.88}}, {"hop": 4, "between_forms": ["one that isn't listed", "one that isn't listed"], "atoms_that_move_A": [["Si", 2.55]], "Si_at_the_top": {"height_A": 0.81, "neighbours_A": {"Si": [2.31, 2.47], "Ti": [2.45, 2.51, 2.54, 2.63]}, "next_atom_beyond_those_A": 3.09, "Voronoi_volume_A3": 16.2, "Bader_charge_e": -0.72}, "top_over_the_lowest_form_eV": {"r²SCAN": 1.96}}, {"hop": 5, "between_forms": ["one that isn't listed", "H"], "atoms_that_move_A": [["Si", 2.62]], "Si_at_the_top": {"height_A": 2.67, "neighbours_A": {"Si": [2.34, 2.56], "Ti": [2.53, 2.54, 2.6, 2.61]}, "next_atom_beyond_those_A": 2.96, "Voronoi_volume_A3": 16.1, "Bader_charge_e": -0.65}, "top_over_the_lowest_form_eV": {"r²SCAN": 1.97}}, {"hop": 6, "between_forms": ["D", "H"], "atoms_that_move_A": [["Si", 2.75]], "Si_at_the_top": {"height_A": 4.23, "neighbours_A": {"Si": [2.35, 2.57], "Ti": [2.52, 2.63, 2.7], "Sb": [2.63]}, "next_atom_beyond_those_A": 3.02, "Voronoi_volume_A3": 17.0, "Bader_charge_e": -0.56}, "top_over_its_two_ends_eV": {"r²SCAN": [0.82, 0.28]}, "top_over_the_lowest_form_eV": {"r²SCAN": 2.04}}], "lowest_route_along_[010]": {"hops_in_a_repeat": 64, "repeat_A": {"[010]": 8.23, "[-101]": 4.89}, "highest_hop": 6, "migration_barrier_eV": {"r²SCAN": 2.04, "PBEsol": 2.01, "RPBE": 1.84}}, "lowest_route_along_[-101]": {"hops_in_a_repeat": 22, "repeat_A": {"[010]": 0.0, "[-101]": 4.89}, "highest_hop": 2, "migration_barrier_eV": {"r²SCAN": 1.77, "PBEsol": 1.64, "RPBE": 1.53}}}], "result": {"in the perfect crystal": {"migration_barrier_eV": {"r²SCAN": 0.89, "PBEsol": 1.01, "RPBE": 0.9}}, "along [010]": {"migration_barrier_eV": {"r²SCAN": 2.04, "PBEsol": 2.01, "RPBE": 1.84}}, "along [-101]": {"migration_barrier_eV": {"r²SCAN": 1.77, "PBEsol": 1.64, "RPBE": 1.53}}, "segregation_energy_eV_negative_if_bound": {"r²SCAN": -1.17, "PBEsol": -1.11, "RPBE": -1.02}, "easiest_top_over_the_lowest_state_in_the_perfect_crystal_eV": {"r²SCAN": 0.6, "PBEsol": 0.53, "RPBE": 0.51}, "easiest_direction_less_the_perfect_crystal_eV": {"r²SCAN": 0.88, "PBEsol": 0.64, "RPBE": 0.63}, "agreement": "The methods agree on the sign. In r²SCAN, PBEsol and RPBE the migration barrier is higher along the boundary. They span 0.25 eV, or 28% of the largest.", "with_the_segregation_energy_counted": {"about": "That difference plus the segregation energy is the change in the activation energy of the flux that this defect carries, while it's dilute and in equilibrium with the perfect crystal. A strongly bound one soon fills its sites, and then gains less. Another defect may carry more.", "easiest_direction_less_the_perfect_crystal_eV": {"r²SCAN": -0.29, "PBEsol": -0.48, "RPBE": -0.39}, "agreement": "The methods agree on the sign. In r²SCAN, PBEsol and RPBE that flux has a lower activation energy along the boundary. They span 0.19 eV, or 40% of the largest."}, "log10_rates": {"about": "The common logarithm of (kT/h) exp(−E/kT), per second, with that migration barrier as E. The prefactor is assumed, and entropies and correlation are left out, so it may be off by a few powers of ten. It's for a defect that is already there.", "at_100_C": {"easiest direction": {"r²SCAN": -11.0, "PBEsol": -9.3, "RPBE": -7.8, "spread": 3.2}, "perfect crystal": {"r²SCAN": 0.9, "PBEsol": -0.8, "RPBE": 0.7, "spread": 1.7}}, "at_400_C": {"easiest direction": {"r²SCAN": -0.1, "PBEsol": 0.9, "RPBE": 1.7, "spread": 1.8}, "perfect crystal": {"r²SCAN": 6.5, "PBEsol": 5.6, "RPBE": 6.4, "spread": 0.9}}}}, "structures": {"of": "Sb in place of Si, with one Si vacancy, at the boundary, relaxed in r²SCAN", "cell_A": [[8.228, 4.885, 0.0], [-8.228, 4.885, 0.0], [0.0, 0.0, 28.9399]], "boundary_at_z_A": 14.47, "symbols": "Ti Ti Ti Ti Ti Ti Ti Ti Ti Ti Ti Ti Si Si Si Si Si Si Si Si Ti Ti Ti Ti Ti Ti Ti Ti Ti Ti Ti Ti Ti Ti Ti Ti Ti Ti Ti Ti Ti Ti Ti Ti Ti Ti Ti Ti Ti Ti Ti Ti Ti Ti Ti Ti Ti Ti Ti Ti Ti Ti Ti Ti Si Si Si Si Si Si Si Si Si Si Si Si Si Si Si Si Si Si Si Si Si Si Si Si Si Si Si Si Si Si Si Si Si Si Si Si Si Si Si Si Si Si Si Si Si Si Si Si Si Si Si Si Si Si Si Si Si Si Si Si Si Si Si Si Si Si Si Si Si Si Si Si Si Si Si Si Si Si Si Si Si Si Si Si Si Si Si Si Si Si Si Si Si Si Si Si Si Si Si Si Si Si Sb", "lowest_form_A": [[5.16, 2.87, 0.0], [7.18, 0.42, 0.0], [1.04, 1.7, 1.98], [3.08, 4.14, 1.98], [1.04, 1.7, 26.96], [3.08, 4.14, 26.96], [5.16, 7.75, 0.0], [7.18, 5.31, 0.0], [1.04, 6.58, 1.98], [3.08, 9.02, 1.98], [1.04, 6.58, 26.96], [3.08, 9.02, 26.96], [2.46, 2.66, 0.0], [7.82, 2.87, 0.0], [4.52, 0.43, 0.0], [1.66, 0.22, 0.0], [2.46, 7.55, 0.0], [7.82, 7.75, 0.0], [4.52, 5.31, 0.0], [1.66, 5.1, 0.0], [5.14, 0.54, 4.13], [7.19, 2.98, 4.13], [3.08, 1.8, 6.17], [1.02, 4.24, 6.17], [5.12, 3.1, 8.28], [7.19, 0.64, 8.28], [3.07, 4.36, 10.33], [1.02, 1.9, 10.34], [7.16, 3.25, 12.5], [5.06, 0.77, 12.44], [3.09, 2.01, 14.47], [1.15, 4.46, 14.52], [7.21, 3.2, 16.46], [5.16, 0.76, 16.48], [3.11, 4.36, 18.62], [1.04, 1.91, 18.61], [5.15, 3.09, 20.66], [7.21, 0.65, 20.66], [1.04, 4.25, 22.77], [3.1, 1.8, 22.77], [5.15, 0.54, 24.81], [7.2, 2.98, 24.81], [5.14, 5.42, 4.13], [7.19, 7.86, 4.13], [3.08, 6.69, 6.17], [1.02, 9.13, 6.18], [5.13, 7.97, 8.28], [7.19, 5.52, 8.28], [3.08, 9.24, 10.34], [1.02, 6.78, 10.36], [7.16, 7.99, 12.48], [5.17, 5.64, 12.5], [3.08, 6.89, 14.49], [1.06, 9.37, 14.49], [7.2, 8.08, 16.46], [5.16, 5.64, 16.46], [3.11, 9.24, 18.61], [1.03, 6.79, 18.6], [5.16, 7.98, 20.66], [7.21, 5.53, 20.65], [1.04, 9.13, 22.77], [3.09, 6.69, 22.77], [5.15, 5.42, 24.81], [7.2, 7.86, 24.81], [0.29, 4.14, 2.04], [3.82, 1.69, 2.04], [5.87, 4.15, 2.07], [6.47, 1.7, 2.07], [1.76, 2.96, 4.09], [2.35, 0.51, 4.09], [4.42, 2.98, 4.13], [7.92, 0.54, 4.12], [0.31, 1.8, 6.19], [3.8, 4.25, 6.19], [6.47, 4.26, 6.2], [5.86, 1.82, 6.2], [2.35, 3.08, 8.25], [1.74, 0.63, 8.26], [7.91, 3.08, 8.27], [4.41, 0.65, 8.27], [0.32, 4.32, 10.25], [3.78, 1.92, 10.34], [6.41, 1.97, 10.33], [5.85, 4.4, 10.36], [2.34, 0.73, 12.41], [1.77, 3.17, 12.41], [4.4, 3.22, 12.43], [5.74, 2.26, 14.48], [0.37, 2.06, 14.48], [3.77, 4.45, 14.49], [6.56, 4.68, 14.49], [7.88, 0.72, 16.47], [4.43, 3.19, 16.53], [2.37, 0.74, 16.55], [1.78, 3.18, 16.57], [6.49, 1.92, 18.57], [5.89, 4.38, 18.57], [3.82, 1.91, 18.61], [0.32, 4.35, 18.59], [7.93, 3.09, 20.67], [4.44, 0.65, 20.68], [1.76, 0.63, 20.69], [2.37, 3.08, 20.69], [5.87, 1.82, 22.74], [6.48, 4.26, 22.74], [3.81, 4.25, 22.75], [0.32, 1.81, 22.74], [7.93, 0.54, 24.81], [4.42, 2.98, 24.81], [1.76, 2.96, 24.85], [2.36, 0.51, 24.85], [5.87, 4.15, 26.87], [6.47, 1.7, 26.87], [0.29, 4.14, 26.9], [3.82, 1.69, 26.9], [0.29, 9.02, 2.04], [3.82, 6.58, 2.04], [5.87, 9.03, 2.07], [6.47, 6.59, 2.07], [1.76, 7.84, 4.09], [2.35, 5.4, 4.09], [4.41, 7.87, 4.13], [7.92, 5.42, 4.12], [0.3, 6.69, 6.2], [3.8, 9.13, 6.2], [6.47, 9.15, 6.2], [5.86, 6.7, 6.2], [2.36, 7.96, 8.26], [1.75, 5.53, 8.25], [7.89, 7.96, 8.24], [4.41, 5.53, 8.26], [0.29, 9.22, 10.34], [3.8, 6.8, 10.34], [6.47, 6.82, 10.35], [5.85, 9.26, 10.36], [2.46, 5.62, 12.42], [1.77, 8.06, 12.43], [7.95, 5.64, 12.44], [4.44, 8.09, 12.46], [5.8, 7.17, 14.49], [0.52, 6.94, 14.65], [3.74, 9.34, 14.48], [7.94, 5.65, 16.52], [4.47, 8.1, 16.49], [2.37, 5.63, 16.56], [1.82, 8.09, 16.57], [6.49, 6.83, 18.57], [5.89, 9.26, 18.58], [3.83, 6.8, 18.6], [0.32, 9.23, 18.6], [7.93, 7.97, 20.67], [4.44, 5.53, 20.68], [1.76, 5.52, 20.68], [2.38, 7.96, 20.68], [5.88, 6.7, 22.74], [6.48, 9.15, 22.74], [3.81, 9.13, 22.74], [0.32, 6.69, 22.75], [7.93, 5.43, 24.81], [4.42, 7.87, 24.81], [1.76, 7.84, 24.85], [2.36, 5.4, 24.85], [5.87, 9.03, 26.87], [6.47, 6.59, 26.87], [0.29, 9.02, 26.9], [3.82, 6.58, 26.9], [7.82, 0.71, 12.6]], "top_of_the_easiest_route_A": [[5.16, 2.87, 0.0], [7.18, 0.42, 0.0], [1.04, 1.7, 1.98], [3.08, 4.14, 1.98], [1.04, 1.7, 26.96], [3.08, 4.14, 26.96], [5.16, 7.75, 0.0], [7.18, 5.31, 0.0], [1.04, 6.58, 1.98], [3.08, 9.02, 1.98], [1.04, 6.58, 26.96], [3.08, 9.02, 26.96], [2.46, 2.66, 0.0], [7.82, 2.87, 0.0], [4.52, 0.43, 0.0], [1.66, 0.22, 0.0], [2.46, 7.55, 0.0], [7.82, 7.75, 0.0], [4.52, 5.31, 0.0], [1.66, 5.1, 0.0], [5.15, 0.54, 4.12], [7.2, 2.97, 4.11], [3.1, 1.81, 6.18], [1.03, 4.25, 6.18], [5.13, 3.11, 8.25], [7.22, 0.62, 8.25], [3.08, 4.38, 10.36], [0.99, 1.9, 10.34], [7.22, 3.2, 12.66], [5.11, 0.75, 12.56], [3.05, 2.02, 14.48], [1.03, 4.45, 14.5], [7.19, 3.19, 16.48], [5.13, 0.75, 16.48], [3.08, 4.35, 18.63], [1.02, 1.9, 18.62], [5.13, 3.08, 20.66], [7.2, 0.64, 20.67], [1.02, 4.24, 22.78], [3.08, 1.8, 22.78], [5.14, 0.54, 24.82], [7.2, 2.98, 24.82], [5.14, 5.43, 4.12], [7.2, 7.87, 4.11], [3.1, 6.69, 6.18], [1.04, 9.13, 6.16], [5.16, 7.98, 8.29], [7.25, 5.52, 8.19], [3.07, 9.25, 10.36], [1.07, 6.78, 10.35], [7.16, 8.08, 12.51], [5.1, 5.66, 12.63], [3.06, 6.9, 14.51], [1.02, 9.35, 14.49], [7.19, 8.08, 16.49], [5.13, 5.64, 16.48], [3.07, 9.24, 18.62], [1.02, 6.79, 18.63], [5.13, 7.97, 20.67], [7.2, 5.53, 20.66], [1.02, 9.13, 22.78], [3.08, 6.68, 22.78], [5.14, 5.42, 24.82], [7.2, 7.86, 24.82], [0.29, 4.14, 2.03], [3.83, 1.69, 2.03], [5.88, 4.15, 2.06], [6.47, 1.7, 2.06], [1.76, 2.96, 4.09], [2.36, 0.52, 4.09], [4.42, 2.98, 4.12], [7.92, 0.54, 4.12], [0.33, 1.82, 6.17], [3.8, 4.25, 6.19], [6.47, 4.26, 6.16], [5.87, 1.82, 6.2], [2.35, 3.08, 8.27], [1.76, 0.63, 8.26], [7.95, 3.1, 8.21], [4.43, 0.64, 8.27], [0.23, 4.32, 10.36], [3.7, 1.94, 10.33], [2.32, 0.74, 12.42], [1.74, 3.18, 12.41], [7.96, 0.74, 12.52], [4.4, 3.23, 12.46], [5.75, 2.22, 14.52], [0.38, 2.02, 14.48], [3.67, 4.45, 14.52], [6.55, 4.71, 14.54], [7.92, 0.75, 16.55], [4.4, 3.19, 16.54], [2.34, 0.74, 16.56], [1.75, 3.17, 16.56], [6.46, 1.93, 18.59], [5.87, 4.37, 18.59], [3.8, 1.9, 18.62], [0.3, 4.35, 18.63], [7.91, 3.08, 20.69], [4.42, 0.64, 20.69], [1.75, 0.63, 20.7], [2.35, 3.07, 20.7], [5.86, 1.82, 22.75], [6.47, 4.26, 22.75], [3.8, 4.24, 22.76], [0.31, 1.8, 22.76], [7.92, 0.54, 24.82], [4.42, 2.98, 24.82], [1.76, 2.95, 24.85], [2.35, 0.51, 24.85], [5.87, 4.15, 26.88], [6.47, 1.7, 26.88], [0.29, 4.14, 26.9], [3.82, 1.69, 26.9], [0.29, 9.02, 2.03], [3.82, 6.58, 2.04], [5.87, 9.03, 2.06], [6.47, 6.59, 2.06], [1.77, 7.85, 4.09], [2.36, 5.4, 4.09], [4.42, 7.87, 4.12], [7.92, 5.42, 4.12], [0.32, 6.69, 6.17], [3.81, 9.14, 6.19], [6.48, 9.14, 6.19], [5.88, 6.7, 6.19], [2.38, 7.96, 8.27], [1.75, 5.52, 8.27], [7.91, 7.95, 8.29], [4.46, 5.54, 8.29], [0.27, 9.24, 10.32], [3.84, 6.83, 10.39], [6.07, 5.62, 10.33], [5.86, 9.17, 10.44], [2.36, 5.63, 12.44], [1.75, 8.07, 12.43], [7.86, 5.64, 12.4], [4.41, 8.09, 12.45], [5.76, 7.15, 14.53], [0.42, 6.89, 14.54], [3.68, 9.35, 14.49], [6.56, 9.55, 14.51], [7.92, 5.64, 16.54], [4.39, 8.08, 16.54], [2.34, 5.62, 16.57], [1.75, 8.06, 16.57], [6.45, 6.82, 18.59], [5.87, 9.26, 18.59], [3.8, 6.79, 18.63], [0.3, 9.23, 18.62], [7.91, 7.97, 20.69], [4.42, 5.52, 20.69], [1.75, 5.51, 20.7], [2.35, 7.96, 20.7], [5.86, 6.7, 22.75], [6.47, 9.14, 22.75], [3.8, 9.13, 22.76], [0.31, 6.69, 22.76], [7.92, 5.42, 24.82], [4.42, 7.87, 24.82], [1.76, 7.84, 24.85], [2.35, 5.4, 24.85], [5.87, 9.03, 26.88], [6.47, 6.59, 26.88], [0.29, 9.02, 26.9], [3.82, 6.58, 26.9], [6.42, 2.05, 10.4]]}, "run_times": ["search for forms and paths on the learned potential PET-MAD (167 atoms): 1,756 s on 16 vCPUs (AMD EPYC).", "r²SCAN relaxations of forms, paths and saddles in the DFT code, 15 runs (167 atoms): 13 to 138 s each on one H100.", "force constants on the learned potential PET-MAD, from which DFT's optimiser starts, 13 runs (167 atoms): 43 to 521 s each on 8 vCPUs (AMD EPYC, Intel Xeon).", "search for forms and paths on the learned potential PET-MAD, 17 runs (95 to 167 atoms): 2 to 336 s each on 8 vCPUs (AMD EPYC, Intel Xeon).", "r²SCAN single point, with a search for lower electronic states, in the DFT code, 14 runs (167 atoms): 31 to 56 s each on one H100.", "PBEsol stresses of the perfect crystal, for its lattice, in the DFT code (6 atoms): 76 s on 16 vCPUs (AMD EPYC).", "PBEsol single point, with a search for lower electronic states, in the DFT code, 3 runs (167 atoms): 20 to 23 s each on one H100.", "RPBE stresses of the perfect crystal, for its lattice, in the DFT code (6 atoms): 59 s on 16 vCPUs (AMD EPYC).", "RPBE single point, with a search for lower electronic states, in the DFT code, 3 runs (167 atoms): 18 to 23 s each on one H100.", "r²SCAN single point, with a search for lower electronic states, in the DFT code (168 atoms): 27 s on one H200.", "PBEsol single point, with a search for lower electronic states, in the DFT code (168 atoms): 18 s on one H200.", "RPBE single point, with a search for lower electronic states, in the DFT code (168 atoms): 17 s on one H200.", "r²SCAN relaxations of forms, paths and saddles in the DFT code, 11 runs (95 atoms): 129 to 361 s each on 8 vCPUs (AMD EPYC 9755).", "r²SCAN single point, with a search for lower electronic states, in the DFT code, 7 runs (95 to 96 atoms): 265 to 401 s each on 8 vCPUs (AMD EPYC, AMD EPYC 9755).", "PBEsol single point, with a search for lower electronic states, in the DFT code, 3 runs (95 to 96 atoms): 115 to 184 s each on 8 vCPUs (AMD EPYC, AMD EPYC 9755).", "RPBE single point, with a search for lower electronic states, in the DFT code, 3 runs (95 to 96 atoms): 99 to 198 s each on 8 vCPUs (AMD EPYC, AMD EPYC 9755)."]}